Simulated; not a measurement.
{"series": "Reactions with AlCl3 in the gas: exchange of ligands, by its Al–Cl, at a precursor's F", "what_changes": "the precursor, which may be a fragment of one or the product of its earlier exchanges, and may never have been made", "about": "These values are gathered from the members' own records, and the series may have further members that aren't given here. A pair of members is compared in the methods that have both. The methods disagree on it if two put it in opposite orders, each by more than any stated margin, and it's otherwise too close to tell if one is within that margin. Signs are counted likewise. A percentage is null where the mean size is within the margin. Agreement between methods doesn't show that they're right.", "quantities": [{"quantity": "the reaction's enthalpy at 298 K, in kJ/mol", "methods_and_checks": ["Single points in def2-TZVPD in PySCF, on ωB97X-D3(BJ) structures (or in a few cases ωB97X-V's) that the learned potential OrbMol-v2 proposed, with harmonic thermal terms. Each is one reaction of free molecules in the gas, which was listed by rule, and the pair may react faster in another way. Against measurements on small molecules, ωB97M-V missed three of our five marks. Its reaction enthalpies are off by 7 kJ/mol on average (8%) in 27 cases with no transition metal, which passed, and by 20 (24%) in 14 with one, which missed. Its 16 rates of abstraction are off threefold on average, which passed. Its 12 other rates are off twentyfold, and their changes between like cases by 106%, which missed. The worst are its only two of transition metals: Ti(NMe2)4 with NH3 is ten million times too slow, for no known reason, and Fe(CO)4 with H2, which changes spin, 20,000 times too fast. Its 20 activation energies are off by 7 kJ/mol (42%), which missed. In that order CCSD(T), which lacks that Ti case, is off by 6%, 16%, elevenfold, eightfold and 21%. Four more cases have no calculated rate. Nearly all the rates are of silanes and germanes, and none is of Mo, W, Ru, Rh or Ir, nor of an exchange between centres, a silylation, an addition to an oxo or a transfer of O."], "members": [{"member": "AlF3 + AlCl3 → AlClF2 + AlCl2F", "note": "Its own record has doubts.", "ωB97M-V": -1.5, "PW6B95-D3(BJ)": -0.6, "PBE0-D3(BJ)": -0.2, "r²SCAN-D4": -2.0}, {"member": "BF3 + AlCl3 → BClF2 + AlCl2F", "ωB97M-V": 40.2, "PW6B95-D3(BJ)": 42.8, "PBE0-D3(BJ)": 42.7, "r²SCAN-D4": 39.5}, {"member": "GaF3 + AlCl3 → GaClF2 + AlCl2F", "note": "Its own record has doubts.", "ωB97M-V": -58.5, "PW6B95-D3(BJ)": -58.4, "PBE0-D3(BJ)": -56.6, "r²SCAN-D4": -58.1}, {"member": "HfF4 + AlCl3 → HfClF3 + AlCl2F", "note": "Its own record has doubts.", "ωB97M-V": -1.9, "PW6B95-D3(BJ)": -2.9, "PBE0-D3(BJ)": -0.7, "r²SCAN-D4": -2.4}, {"member": "InF3 + AlCl3 → InClF2 + AlCl2F", "note": "Its own record has doubts.", "ωB97M-V": -84.6, "PW6B95-D3(BJ)": -85.8, "PBE0-D3(BJ)": -83.4, "r²SCAN-D4": -83.4}, {"member": "IrF6 + AlCl3 → IrClF5 + AlCl2F (IrF6 as a quartet) (IrClF5 as a quartet)", "note": "Its own record has doubts.", "ωB97M-V": -53.5, "PW6B95-D3(BJ)": -63.6, "PBE0-D3(BJ)": -58.1, "r²SCAN-D4": -57.5}, {"member": "MoF5 + AlCl3 → MoClF4 + AlCl2F", "note": "Its own record has doubts.", "ωB97M-V": -23.9, "PW6B95-D3(BJ)": -30.1, "PBE0-D3(BJ)": -26.3, "r²SCAN-D4": -27.0}, {"member": "MoF6 + AlCl3 → MoClF5 + AlCl2F", "note": "Its own record has doubts.", "ωB97M-V": 10.6, "PW6B95-D3(BJ)": 0.0, "PBE0-D3(BJ)": 4.6, "r²SCAN-D4": 4.2}, {"member": "MoO2F2 + AlCl3 → MoO2ClF + AlCl2F", "ωB97M-V": -21.4, "PW6B95-D3(BJ)": -25.9, "PBE0-D3(BJ)": -23.0, "r²SCAN-D4": -22.4}, {"member": "MoOF4 + AlCl3 → MoOClF3 + AlCl2F", "note": "Its own record has doubts.", "ωB97M-V": -1.8, "PW6B95-D3(BJ)": -8.6, "PBE0-D3(BJ)": -4.8, "r²SCAN-D4": -4.0}, {"member": "NbF5 + AlCl3 → NbClF4 + AlCl2F", "note": "Its own record has doubts.", "ωB97M-V": 7.5, "PW6B95-D3(BJ)": 2.0, "PBE0-D3(BJ)": 5.6, "r²SCAN-D4": 4.2}, {"member": "PtF6 + AlCl3 → PtClF5 + AlCl2F (PtF6 as a triplet) (PtClF5 as a triplet)", "note": "Its own record has doubts.", "ωB97M-V": -102.9, "PW6B95-D3(BJ)": -108.1, "PBE0-D3(BJ)": -100.5, "r²SCAN-D4": -95.6}, {"member": "ReF6 + AlCl3 → ReClF5 + AlCl2F", "note": "Its own record has doubts.", "ωB97M-V": -11.8, "PW6B95-D3(BJ)": -19.8, "PBE0-D3(BJ)": -16.1, "r²SCAN-D4": -16.8}, {"member": "RhF6 + AlCl3 → RhClF5 + AlCl2F (RhF6 as a quartet) (RhClF5 as a quartet)", "note": "Its own record has doubts.", "ωB97M-V": -76.7, "PW6B95-D3(BJ)": -70.8, "PBE0-D3(BJ)": -57.8, "r²SCAN-D4": -53.3}, {"member": "RuF5 + AlCl3 → RuClF4 + AlCl2F (RuF5 as a quartet) (RuClF4 as a quartet)", "note": "Its own record has doubts.", "ωB97M-V": -83.4, "PW6B95-D3(BJ)": -90.2, "PBE0-D3(BJ)": -84.4, "r²SCAN-D4": -81.7}, {"member": "RuOF4 + AlCl3 → RuOClF3 + AlCl2F", "ωB97M-V": -60.6, "PW6B95-D3(BJ)": -66.6, "PBE0-D3(BJ)": -62.1, "r²SCAN-D4": -59.1}, {"member": "SiF4 + AlCl3 → SiClF3 + AlCl2F", "ωB97M-V": 29.7, "PW6B95-D3(BJ)": 31.0, "PBE0-D3(BJ)": 30.8, "r²SCAN-D4": 30.7}, {"member": "TaF5 + AlCl3 → TaClF4 + AlCl2F", "note": "Its own record has doubts.", "ωB97M-V": 8.3, "PW6B95-D3(BJ)": 4.5, "PBE0-D3(BJ)": 7.5, "r²SCAN-D4": 6.7}, {"member": "TiF4 + AlCl3 → TiClF3 + AlCl2F", "ωB97M-V": 5.8, "PW6B95-D3(BJ)": 2.0, "PBE0-D3(BJ)": 5.7, "r²SCAN-D4": 2.5}, {"member": "WF6 + AlCl3 → WClF5 + AlCl2F", "note": "Its own record has doubts.", "ωB97M-V": 18.7, "PW6B95-D3(BJ)": 10.9, "PBE0-D3(BJ)": 14.3, "r²SCAN-D4": 13.9}, {"member": "WOF4 + AlCl3 → WOClF3 + AlCl2F", "ωB97M-V": 3.8, "PW6B95-D3(BJ)": -1.2, "PBE0-D3(BJ)": 1.6, "r²SCAN-D4": 2.2}, {"member": "ZrF4 + AlCl3 → ZrClF3 + AlCl2F", "note": "Its own record has doubts.", "ωB97M-V": 0.1, "PW6B95-D3(BJ)": -2.0, "PBE0-D3(BJ)": 0.4, "r²SCAN-D4": -1.7}], "agreement": {"margin": 4.0, "all methods": {"on_each_member's_sign": {"agree": 14, "disagree": 0, "too_close_to_tell": 8}, "on_each_pair's_order": {"agree": 198, "disagree": 4, "too_close_to_tell": 29}}, "PW6B95-D3(BJ) against ωB97M-V": {"on_each_member's_sign": {"agree": 14, "disagree": 0, "too_close_to_tell": 8}, "on_each_pair's_order": {"agree": 201, "disagree": 1, "too_close_to_tell": 29}, "mean_difference": -3.8, "mean_absolute_difference_as_percent_of_the_mean_size": 14.9, "mean_absolute_difference_in_changes_between_members_as_percent_of_their_mean_size": 10.4}, "PBE0-D3(BJ) against ωB97M-V": {"on_each_member's_sign": {"agree": 17, "disagree": 0, "too_close_to_tell": 5}, "on_each_pair's_order": {"agree": 205, "disagree": 1, "too_close_to_tell": 25}, "mean_difference": -0.136, "mean_absolute_difference_as_percent_of_the_mean_size": 9.1, "mean_absolute_difference_in_changes_between_members_as_percent_of_their_mean_size": 9.6}, "r²SCAN-D4 against ωB97M-V": {"on_each_member's_sign": {"agree": 16, "disagree": 0, "too_close_to_tell": 6}, "on_each_pair's_order": {"agree": 207, "disagree": 3, "too_close_to_tell": 21}, "mean_difference": -0.15, "mean_absolute_difference_as_percent_of_the_mean_size": 10.8, "mean_absolute_difference_in_changes_between_members_as_percent_of_their_mean_size": 11.3}}}, {"quantity": "the enthalpy of the fastest path's highest saddle over the free reactants at 298 K, in kJ/mol", "methods_and_checks": ["Single points in def2-TZVPD in PySCF, on ωB97X-D3(BJ) structures (or in a few cases ωB97X-V's) that the learned potential OrbMol-v2 proposed, with harmonic thermal terms. Each is one reaction of free molecules in the gas, which was listed by rule, and the pair may react faster in another way. Against measurements on small molecules, ωB97M-V missed three of our five marks. Its reaction enthalpies are off by 7 kJ/mol on average (8%) in 27 cases with no transition metal, which passed, and by 20 (24%) in 14 with one, which missed. Its 16 rates of abstraction are off threefold on average, which passed. Its 12 other rates are off twentyfold, and their changes between like cases by 106%, which missed. The worst are its only two of transition metals: Ti(NMe2)4 with NH3 is ten million times too slow, for no known reason, and Fe(CO)4 with H2, which changes spin, 20,000 times too fast. Its 20 activation energies are off by 7 kJ/mol (42%), which missed. In that order CCSD(T), which lacks that Ti case, is off by 6%, 16%, elevenfold, eightfold and 21%. Four more cases have no calculated rate. Nearly all the rates are of silanes and germanes, and none is of Mo, W, Ru, Rh or Ir, nor of an exchange between centres, a silylation, an addition to an oxo or a transfer of O."], "members": [{"member": "IrF6 + AlCl3 → IrClF5 + AlCl2F (IrF6 as a quartet) (IrClF5 as a quartet)", "note": "Its own record has doubts.", "ωB97M-V": 16.5, "PW6B95-D3(BJ)": 14.4, "PBE0-D3(BJ)": 43.5, "r²SCAN-D4": 70.8}, {"member": "MoF6 + AlCl3 → MoClF5 + AlCl2F", "note": "Its own record has doubts.", "ωB97M-V": -1.0, "PW6B95-D3(BJ)": -8.3, "PBE0-D3(BJ)": -2.2, "r²SCAN-D4": -5.1}, {"member": "PtF6 + AlCl3 → PtClF5 + AlCl2F (PtF6 as a triplet) (PtClF5 as a triplet)", "note": "Its own record has doubts.", "ωB97M-V": -144.8, "PW6B95-D3(BJ)": -144.0, "PBE0-D3(BJ)": -111.8, "r²SCAN-D4": -89.0}, {"member": "ReF6 + AlCl3 → ReClF5 + AlCl2F", "note": "Its own record has doubts.", "ωB97M-V": -7.9, "PW6B95-D3(BJ)": -7.4, "PBE0-D3(BJ)": -1.5, "r²SCAN-D4": -9.5}, {"member": "RhF6 + AlCl3 → RhClF5 + AlCl2F (RhF6 as a quartet) (RhClF5 as a quartet)", "note": "Its own record has doubts.", "ωB97M-V": -166.6, "PW6B95-D3(BJ)": -164.1, "PBE0-D3(BJ)": -128.9, "r²SCAN-D4": -75.4}, {"member": "SiF4 + AlCl3 → SiClF3 + AlCl2F", "ωB97M-V": 19.4, "PW6B95-D3(BJ)": 17.7, "PBE0-D3(BJ)": 20.7, "r²SCAN-D4": 16.1}, {"member": "WF6 + AlCl3 → WClF5 + AlCl2F", "note": "Its own record has doubts.", "ωB97M-V": 34.5, "PW6B95-D3(BJ)": 22.0, "PBE0-D3(BJ)": 38.9, "r²SCAN-D4": 29.5}], "agreement": {"margin": 4.0, "all methods": {"on_each_member's_sign": {"agree": 5, "disagree": 0, "too_close_to_tell": 2}, "on_each_pair's_order": {"agree": 17, "disagree": 2, "too_close_to_tell": 2}}, "PW6B95-D3(BJ) against ωB97M-V": {"on_each_member's_sign": {"agree": 6, "disagree": 0, "too_close_to_tell": 1}, "on_each_pair's_order": {"agree": 19, "disagree": 0, "too_close_to_tell": 2}, "mean_difference": -2.83, "mean_absolute_difference_as_percent_of_the_mean_size": 7.0, "mean_absolute_difference_in_changes_between_members_as_percent_of_their_mean_size": 6.7}, "PBE0-D3(BJ) against ωB97M-V": {"on_each_member's_sign": {"agree": 5, "disagree": 0, "too_close_to_tell": 2}, "on_each_pair's_order": {"agree": 18, "disagree": 1, "too_close_to_tell": 2}, "mean_difference": 15.5, "mean_absolute_difference_as_percent_of_the_mean_size": 28.4, "mean_absolute_difference_in_changes_between_members_as_percent_of_their_mean_size": 21.2}, "r²SCAN-D4 against ωB97M-V": {"on_each_member's_sign": {"agree": 6, "disagree": 0, "too_close_to_tell": 1}, "on_each_pair's_order": {"agree": 18, "disagree": 2, "too_close_to_tell": 1}, "mean_difference": 26.8, "mean_absolute_difference_as_percent_of_the_mean_size": 55.1, "mean_absolute_difference_in_changes_between_members_as_percent_of_their_mean_size": 48.7}}}]}